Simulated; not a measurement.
{"material": "LuCu2In", "structure_type": "space group Fm-3m", "space_group": "Fm-3m (225)", "method": "Plane-wave PAW DFT, on a perfect, fully ordered crystal. r²SCAN, PBEsol and RPBE each relaxed it at 0 K within its space group, and searched its primitive cell for a lower electronic or magnetic state. Each keeps its own lattice. The main method is r²SCAN, whose lattice and moments any further method takes, with no such search. Spin–orbit coupling is left out unless it's named. The values are thermal means at 295 K over the interpolated bands' Fermi surface, of both spins. ρλ is the resistivity times the mean free path if every state has the same path, and at equal specularity and reflection a lower one usually means that walls and grain boundaries cost less. Its mean is that of the mean conductivity. The ballistic conductance is per area of the named plane. Sheets are counted in the double-zone scheme where the space group sticks bands together. These values have no lab check of their own.", "conventional_cell_by_method": {"r²SCAN": {"a_A": 6.4931}, "PBEsol": {"a_A": 6.4478}, "RPBE": {"a_A": 6.6482}}, "primitive_cell_in_r²SCAN": {"vectors_A": [[0.0, 3.2465, 3.2465], [3.2465, 0.0, 3.2465], [3.2465, 3.2465, 0.0]], "fractional_sites": [["Lu", 0.0, 0.0, 0.0], ["Cu", 0.25, 0.25, 0.25], ["Cu", 0.75, 0.75, 0.75], ["In", 0.5, 0.5, 0.5]]}, "by_method": {"r²SCAN": {"rho_lambda_1e-16_ohm_m2": 13.7, "ballistic_conductance_1e15_S_m2": {"(001)": 0.527, "(110)": 0.536, "(111)": 0.572, "mean over all planes": 0.546}, "area_of_both_spins_per_A2": 22.3, "mean_speed_1e5_m_s": 7.91, "states_per_eV_and_atom": 0.337}, "PBEsol": {"rho_lambda_1e-16_ohm_m2": 13.2, "ballistic_conductance_1e15_S_m2": {"(001)": 0.549, "(110)": 0.557, "(111)": 0.594, "mean over all planes": 0.567}, "area_of_both_spins_per_A2": 23.1, "mean_speed_1e5_m_s": 7.55, "states_per_eV_and_atom": 0.357}, "RPBE": {"rho_lambda_1e-16_ohm_m2": 13.8, "ballistic_conductance_1e15_S_m2": {"(001)": 0.531, "(110)": 0.534, "(111)": 0.569, "mean over all planes": 0.544}, "area_of_both_spins_per_A2": 22.2, "mean_speed_1e5_m_s": 7.63, "states_per_eV_and_atom": 0.372}, "r²SCAN with spin–orbit coupling": {"rho_lambda_1e-16_ohm_m2": 13.8, "ballistic_conductance_1e15_S_m2": {"(001)": 0.525, "(110)": 0.534, "(111)": 0.57, "mean over all planes": 0.544}, "area_of_both_spins_per_A2": 22.2, "mean_speed_1e5_m_s": 7.86, "states_per_eV_and_atom": 0.338}, "LAK": {"rho_lambda_1e-16_ohm_m2": 14.2, "ballistic_conductance_1e15_S_m2": {"(001)": 0.506, "(110)": 0.519, "(111)": 0.554, "mean over all planes": 0.528}, "area_of_both_spins_per_A2": 21.5, "mean_speed_1e5_m_s": 7.8, "states_per_eV_and_atom": 0.329}, "TASK": {"rho_lambda_1e-16_ohm_m2": 13.9, "ballistic_conductance_1e15_S_m2": {"(001)": 0.521, "(110)": 0.529, "(111)": 0.566, "mean over all planes": 0.54}, "area_of_both_spins_per_A2": 22.0, "mean_speed_1e5_m_s": 8.57, "states_per_eV_and_atom": 0.309}, "HSE06": {"rho_lambda_1e-16_ohm_m2": 15.3, "ballistic_conductance_1e15_S_m2": {"(001)": 0.472, "(110)": 0.481, "(111)": 0.513, "mean over all planes": 0.49}, "area_of_both_spins_per_A2": 20.0, "mean_speed_1e5_m_s": 9.02, "states_per_eV_and_atom": 0.263}}, "mean_rho_lambda": {"range_across_methods_as_percent_of_their_mean": 15.0, "over_copper's_in_the_same_functional": {"r²SCAN": 2.09, "PBEsol": 2.03, "RPBE": 1.99, "r²SCAN with spin–orbit coupling": 2.09, "LAK": 2.15, "TASK": 2.11, "HSE06": 2.33}}, "sheets_in_r²SCAN_at_0_K_with_at_least_1_percent_of_the_area": [{"copies": 1, "form": "closed, around holes", "percent_of_the_area": 57.0, "mean_speed_1e5_m_s": 6.52}, {"copies": 3, "form": "closed, around electrons", "percent_of_the_area": 43.0, "mean_speed_1e5_m_s": 9.53}], "percent_of_the_projected_states_within_0.1_eV_of_the_Fermi_level_in_r²SCAN": {"Lu s": 1, "Lu d": 51, "Cu s": 5, "Cu p": 5, "Cu d": 14, "In s": 1, "In p": 22}, "run_times": ["r²SCAN relaxation of the crystal, with a search for lower electronic states, in the DFT code (4 atoms): 59 s on 32 vCPUs (Intel Xeon).", "PBEsol relaxation of the crystal, with a search for lower electronic states, in the DFT code (4 atoms): 21 s on 32 vCPUs (AMD EPYC).", "RPBE relaxation of the crystal, with a search for lower electronic states, in the DFT code (4 atoms): 37 s on 32 vCPUs (AMD EPYC 9755).", "r²SCAN Fermi surface, in the DFT code (4 atoms): 9 s on 16 vCPUs (AMD EPYC).", "PBEsol Fermi surface, in the DFT code (4 atoms): 8 s on 16 vCPUs (Intel Xeon 6975P-C).", "RPBE Fermi surface, in the DFT code (4 atoms): 6 s on 16 vCPUs (AMD EPYC).", "r²SCAN with spin–orbit coupling Fermi surface, in the DFT code (4 atoms): 15 s on 16 vCPUs (AMD EPYC).", "LAK Fermi surface, in the DFT code (4 atoms): 18 s on 16 vCPUs (AMD EPYC 9755).", "TASK Fermi surface, in the DFT code (4 atoms): 27 s on 16 vCPUs (Intel Xeon).", "HSE06 Fermi surface, in the DFT code (4 atoms): 15 s on 16 vCPUs (AMD EPYC)."]}